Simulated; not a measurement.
{"material": "Fm-3m Al(111) on R-3m YOF(0001)", "family": "metals on semiconductors and insulators", "design": {"substrate": "YOF", "film": "Al", "fit": 1}, "method": "One abrupt interface between two stoichiometric slabs in vacuum, at 0 K, with the film strained to the substrate. Indices are on the axes of each space group's standard setting. Each crystal was relaxed beforehand in r²SCAN+rVV10 in VASP. The learned potential PET-MAD ranked its faces and endings, and with D3 chose the arrangement, and but for magnetic metals and some other magnets set the film's thinning and inner displacements and each slab's far face, which DFT holds as they are. r²SCAN+rVV10 in our DFT code (PAW, 480 eV, dipole correction) relaxed up to 6 Å on each side of the interface, and the same atoms of each slab alone, for up to three pairs of endings. The values are those of the pair with the highest work of separation less the cost of its two cuts, which is the potential's less what the bare slabs gain in DFT. Band edges are those of the unstrained bulk crystals in HSE06, plus any spin–orbit shift from r²SCAN in VASP, lined up by the atoms' potentials in each slab's middle, and followed to the interface along any field there.", "check_against_measurements": {"summary": "The barriers were compared with published measurements on 249 pairs, whatever face was measured and with a pair's two barriers related by its measured gap, and were 0.45 eV off for electrons and 0.53 for holes (root mean square), with the largest misses on wide gaps. Their differences between two substrates under one metal beat predicting none, though for electrons only narrowly without the gaps of over 5 eV, but those between two metals on one substrate didn't: they were 0.44 eV off against 0.38, though 70% of those measured at 0.2 eV or more had the right sign. The works were compared with those of 62 pairs, mostly from liquid drops on ceramics or glass and then raised by 28% (the median by which the solid metals' calculated surface energies exceed their liquids' measured surface tensions), and were 0.76 J/m² too high on average, most of all on nitrides, SiC and diamond, and their differences were worse than predicting none (1.04 against 0.54 J/m²). The dipole is unchecked. Where two metals' barriers were calculated to differ by 0.65 eV or more, the measured difference was typically a third of that, so a ranking of metals is the calculation's, and may not hold in real contacts. The 25 electron barriers that were calculated at 0.6 eV or less, with 1.5 eV or more for holes, were 0.5 eV too low on average. About a fifth of the library was added after this comparison: most of its magnets, ordered alloys and semimetals, every crystal of over 24 atoms, and those with Pr, Nd or a noble gas. Eleven electron barriers with those metals, seven of them Cr's, were then 0.77 eV off, or 0.43 without Cr on BN, which was 2.2 eV too low. Three more were stopped unfinished.", "properties": {"electron barrier": {"bar": "missed, with an error in a change of substrate of 0.63 eV, against a bar of 0.40 and 1.31 for predicting no change", "least_change_taken_as_resolved": "0.65 eV"}, "hole barrier": {"bar": "missed, with an error in a change of substrate of 0.80 eV, against a bar of 0.40 and 1.71 for predicting no change", "least_change_taken_as_resolved": "0.8 eV"}}, "failed": {"a barrier's change between two metals on one substrate": "an error of 0.44 eV, against a bar of 0.40 and 0.38 for predicting no change", "work of separation": "an error in a change of 1.04 J/m², against a bar of 0.45 and 0.54 for predicting no change"}}, "known_limit": "Against measurements of liquid metals on crystals with a gap, this method's works of separation did worse than predicting no change. They are those of ideal, clean faces, and can be many times the measured ones, above all on diamond, SiC and nitrides. Our DFT code often warns that a k-mesh, which is shifted off Γ, lacks the crystal's symmetry. For 107 bulk crystals with that warning, the HSE06 gaps were within 0.1 eV of VASP's. Its effect on the slabs is untested.", "warnings": ["Nothing tests how far the two crystals would react in time, or whether this interface could be grown. Other faces, endings or oxygen contents can give very different values."], "substrate": {"formula": "YOF", "space_group": "R-3m", "lattice_lengths_A": [3.786, 3.786, 18.832], "face": "(0001)", "cells_in_the_ending": 1, "outer_planes_before_relaxing": "F, Y at 1.0 Å, O at 1.6 Å", "on_the_relaxed_bare_face": "each element's outermost atom lies at a depth of 0.0 Å for F, 1.1 Å for Y and 1.6 Å for O", "hse06_gap_eV": 6.66, "r2scan_rvv10_gap_without_spin_orbit_coupling_eV": 5.47, "spin_orbit_coupling_included": true, "bare_ionisation_energy_eV": 7.53, "bare_electron_affinity_eV": 0.87}, "film": {"formula": "Al", "space_group": "Fm-3m", "lattice_lengths_A": [3.978, 3.978, 3.978], "face": "(111)", "cells_in_the_ending": 1, "outer_planes_before_relaxing": "Al, Al at 2.3 Å", "note": "The lattice lengths are the unstrained crystal's, and the bare levels the strained film's.", "bare_work_function_eV": 4.19}, "fit": "7 cells of Al(111) on 4 of YOF(0001), with [3-1-2] along [1-210], in 49.7 Å² and 114 atoms; the film is strained by +1.8% and +1.8% in the plane and −1.2% along its normal", "values": {"electron_barrier_eV": 2.44, "hole_barrier_eV": 4.22, "work_of_separation_J_per_m2": 0.35, "shortest_distance_across_A": 1.92, "interface_dipole_eV": 0.87}, "standard_errors": {}, "definitions": {"electron_barrier_eV": "The substrate's conduction edge less the Fermi level.", "hole_barrier_eV": "The Fermi level less the substrate's valence edge.", "work_of_separation_J_per_m2": "The energy to part the interface into two relaxed slabs, with the film still strained.", "shortest_distance_across_A": "The shortest distance between an atom of the substrate and one of the film.", "interface_dipole_eV": "How far joining raises the film's levels against the substrate's, from where a common vacuum level puts them."}, "search": ["the learned potential PET-MAD, with D3's dispersion, relaxed 32 placings, and has a work of separation of 0.58 J/m² for this one", "YOF ends, before relaxing and in one cell of its face, in F, Y at 1.0 Å, O at 1.6 Å"], "other_endings": [], "bonding": "shortest distance across 1.92 Å (Al–F, the film's atom first); contacts within 1.17 times their covalent radii and 0.7 Å of both atoms' shortest: Al–F 2.0 per nm² at 1.92 Å", "structure": {"cell_A": [[7.572, 0.0, 0.0], [-3.786, 6.558, 0.0], [0.0, 0.0, 44.8]], "symbols": "F Y O O Y F F Y O O Y F F Y O O Y F F Y O O Y F F Y O O Y F F Y O O Y F F Y O O Y F F Y O O Y F F Y O O Y F F Y O O Y F F Y O O Y F F Y O O Y F Al Al Al Al Al Al Al Al Al Al Al Al Al Al Al Al Al Al Al Al Al Al Al Al Al Al Al Al Al Al Al Al Al Al Al Al Al Al Al Al Al Al", "substrate_atoms": 72, "positions_from_the_learned_potential_A": [[1.9, 1.1, 6.67], [0.0, 2.19, 7.73], [0.0, 0.0, 8.3], [0.0, 2.19, 9.99], [5.68, 3.28, 10.55], [1.89, 1.09, 11.61], [1.89, 3.28, 12.97], [1.89, 1.09, 14.01], [0.0, 2.19, 14.57], [1.89, 1.09, 16.28], [0.0, 2.19, 16.84], [0.0, 0.0, 17.89], [-0.02, 2.18, 19.3], [5.68, 3.27, 20.29], [1.89, 1.1, 20.86], [1.87, 3.28, 22.54], [1.91, 1.16, 23.1], [0.16, 2.43, 24.5], [0.0, 4.38, 6.67], [-1.89, 5.46, 7.73], [-1.89, 3.28, 8.3], [-1.89, 5.47, 9.99], [7.57, 0.0, 10.55], [0.0, 4.37, 11.61], [-0.0, 6.56, 12.97], [0.0, 4.37, 14.01], [-1.89, 5.46, 14.57], [-0.0, 4.37, 16.28], [-1.89, 5.46, 16.84], [-1.89, 3.28, 17.89], [-1.91, 5.46, 19.3], [0.0, 0.01, 20.3], [0.0, 4.38, 20.84], [-0.08, 6.54, 22.6], [0.02, 4.38, 23.07], [-1.92, 5.14, 24.52], [5.68, 1.1, 6.67], [3.79, 2.19, 7.73], [3.79, 0.0, 8.3], [3.79, 2.19, 9.99], [1.89, 3.28, 10.55], [5.68, 1.09, 11.61], [5.68, 3.28, 12.97], [5.68, 1.09, 14.01], [3.79, 2.19, 14.57], [5.68, 1.09, 16.28], [3.79, 2.19, 16.84], [3.79, 0.0, 17.89], [3.8, 2.2, 19.3], [1.89, 3.29, 20.26], [5.66, 1.06, 20.9], [-1.85, 3.26, 22.59], [5.62, 1.06, 23.11], [3.78, 2.19, 24.1], [3.79, 4.38, 6.67], [1.89, 5.46, 7.73], [1.89, 3.28, 8.3], [1.89, 5.47, 9.99], [3.79, 0.0, 10.55], [3.79, 4.37, 11.61], [3.79, 6.56, 12.97], [3.79, 4.37, 14.01], [1.89, 5.46, 14.57], [3.79, 4.37, 16.28], [1.89, 5.46, 16.84], [1.89, 3.28, 17.89], [1.91, 5.47, 19.29], [-0.02, 6.55, 20.26], [3.79, 4.39, 20.9], [0.05, 0.04, 22.68], [3.76, 4.35, 23.11], [1.86, 5.46, 24.11], [-2.44, 6.27, 38.13], [-0.83, 5.97, 35.84], [2.41, 0.97, 33.57], [-2.45, 6.28, 31.3], [-0.84, 5.94, 29.05], [2.42, 0.96, 26.87], [2.42, 5.34, 38.13], [4.04, 5.03, 35.84], [7.28, 0.03, 33.57], [2.41, 5.34, 31.3], [4.07, 5.01, 29.06], [7.26, 0.0, 26.89], [4.59, 3.46, 38.13], [-1.37, 3.15, 35.84], [-1.91, 4.72, 33.57], [4.58, 3.47, 31.3], [-1.34, 3.18, 28.99], [-1.94, 4.76, 26.4], [-0.28, 4.4, 38.13], [1.34, 4.09, 35.84], [0.79, 5.65, 33.57], [-0.29, 4.4, 31.3], [1.32, 4.07, 29.04], [0.75, 5.59, 26.81], [1.88, 2.53, 38.13], [3.5, 2.22, 35.84], [2.95, 3.78, 33.57], [1.87, 2.53, 31.3], [3.51, 2.22, 29.05], [2.95, 3.77, 26.84], [4.05, 0.65, 38.13], [5.66, 0.34, 35.84], [5.12, 1.9, 33.57], [4.04, 0.66, 31.3], [5.65, 0.34, 29.08], [5.16, 1.91, 26.82], [-0.82, 1.59, 38.13], [0.8, 1.28, 35.84], [0.25, 2.84, 33.57], [-0.83, 1.59, 31.3], [0.79, 1.3, 29.05], [0.27, 2.75, 26.4]], "relaxed_positions_A": [[1.9, 1.1, 6.67], [0.0, 2.19, 7.73], [0.0, 0.0, 8.3], [0.0, 2.19, 9.99], [5.68, 3.28, 10.55], [1.89, 1.09, 11.61], [1.89, 3.28, 12.97], [1.89, 1.09, 14.01], [0.0, 2.19, 14.57], [1.89, 1.09, 16.28], [0.0, 2.19, 16.84], [0.0, 0.0, 17.89], [-0.02, 2.18, 19.25], [5.68, 3.29, 20.31], [1.89, 1.11, 20.84], [1.9, 3.28, 22.52], [1.89, 1.14, 23.1], [-0.01, 2.18, 24.04], [0.0, 4.38, 6.67], [-1.89, 5.46, 7.73], [-1.89, 3.28, 8.3], [-1.89, 5.47, 9.99], [7.57, 0.0, 10.55], [0.0, 4.37, 11.61], [0.0, 6.56, 12.97], [0.0, 4.37, 14.01], [-1.89, 5.46, 14.57], [0.0, 4.37, 16.28], [-1.89, 5.46, 16.84], [-1.89, 3.28, 17.89], [-1.89, 5.47, 19.26], [0.01, -0.0, 20.31], [0.01, 4.37, 20.84], [-0.06, 6.53, 22.56], [0.03, 4.36, 23.1], [-1.89, 5.47, 24.48], [5.68, 1.1, 6.67], [3.79, 2.19, 7.73], [3.79, 0.0, 8.3], [3.79, 2.19, 9.99], [1.89, 3.28, 10.55], [5.68, 1.09, 11.61], [5.68, 3.28, 12.97], [5.68, 1.09, 14.01], [3.79, 2.19, 14.57], [5.68, 1.09, 16.28], [3.79, 2.19, 16.84], [3.79, 0.0, 17.89], [3.81, 2.18, 19.25], [1.89, 3.28, 20.27], [5.68, 1.09, 20.91], [-1.89, 3.35, 22.56], [5.68, 1.1, 23.13], [3.8, 2.18, 24.04], [3.79, 4.38, 6.67], [1.89, 5.46, 7.73], [1.89, 3.28, 8.3], [1.89, 5.47, 9.99], [3.79, 0.0, 10.55], [3.79, 4.37, 11.61], [3.79, 6.56, 12.97], [3.79, 4.37, 14.01], [1.89, 5.46, 14.57], [3.79, 4.37, 16.28], [1.89, 5.46, 16.84], [1.89, 3.28, 17.89], [1.89, 5.48, 19.25], [-0.01, 6.56, 20.31], [3.78, 4.37, 20.84], [0.06, -0.03, 22.56], [3.76, 4.36, 23.11], [1.89, 5.48, 24.04], [-2.37, 7.04, 38.31], [-0.75, 6.73, 36.02], [2.49, 1.73, 33.75], [-2.38, 7.04, 31.48], [-0.8, 6.71, 29.17], [2.43, 1.71, 26.91], [2.5, 6.1, 38.31], [4.11, 5.79, 36.02], [7.35, 0.8, 33.75], [2.49, 6.1, 31.48], [4.12, 5.79, 29.16], [7.31, 0.78, 26.9], [4.66, 4.23, 38.31], [-1.3, 3.92, 36.02], [-1.84, 5.48, 33.75], [4.65, 4.23, 31.48], [-1.32, 3.95, 29.17], [-1.88, 5.48, 26.4], [-0.21, 5.16, 38.31], [1.41, 4.86, 36.02], [0.86, 6.42, 33.75], [-0.22, 5.17, 31.48], [1.39, 4.86, 29.19], [0.81, 6.43, 26.9], [1.95, 3.29, 38.31], [3.57, 2.98, 36.02], [3.03, 4.54, 33.75], [1.94, 3.29, 31.48], [3.56, 2.99, 29.19], [3.01, 4.53, 26.9], [4.12, 1.42, 38.31], [5.74, 1.11, 36.02], [5.19, 2.67, 33.75], [4.11, 1.42, 31.48], [5.72, 1.11, 29.2], [5.17, 2.68, 26.9], [-0.75, 2.35, 38.31], [0.87, 2.05, 36.02], [0.32, 3.61, 33.75], [-0.76, 2.36, 31.48], [0.85, 2.05, 29.19], [0.28, 3.64, 26.91]], "largest_force_eV_per_A": 0.047}, "run_times": ["structure search with the learned potential PET-MAD and D3 (114 atoms): 200 s on 16 vCPUs (AMD EPYC).", "r²SCAN+rVV10 potentials and edges of a bulk crystal in our DFT code (6 atoms): 11 s on 16 vCPUs (AMD EPYC).", "HSE06 band edges of a bulk crystal in our DFT code (6 atoms): 9 s on 16 vCPUs (AMD EPYC).", "r²SCAN+rVV10 relaxation of a slab in our DFT code, 3 runs (42 to 114 atoms): 42 to 804 s each on 16 vCPUs (AMD EPYC, Intel Xeon).", "r²SCAN+rVV10 single point of a slab in our DFT code, 3 runs (42 to 114 atoms): 21 to 309 s each on 16 vCPUs (AMD EPYC, Intel Xeon)."]}